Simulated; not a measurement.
{"property": "segregation of a dopant, solute or vacancy to a planar fault", "host": "AlN", "host_structure": "zinc-blende", "fault": "intrinsic stacking fault on (1 1 1)", "guest": "Mn on a site of Al, at a charge of −1", "series": ["Guests on sites of Al at the intrinsic stacking fault on (1 1 1) in zinc-blende AlN"], "definition": "A segregation energy is that of the cell with the guest at a site, less that with it at the reference, 12.9 Å from the fault's middle. A negative one means that the fault binds the guest. The cell has a uniform background of opposite charge, and no free carriers. The record is for this charge alone, which needn't be the stable one. The fault is polar: in r²SCAN an electron's potential energy steps by +0.499 eV across it, as the height rises towards the cation face. So a negative guest lies 0.499 eV higher anywhere above the fault, until free carriers screen the step. Its energies are shifted to count from the crystal on the other side, with the repeated cell's own field taken out. Every method takes r²SCAN's step, so they agree more than they otherwise would.", "method": "r²SCAN, with plane waves and PAW, in a fixed periodic cell of 264 sites, in which the faults lie 28 Å apart and the guest 10.7 Å from its images. The learned potential PET-MAD, which knows no charge, relaxed 24 starts, with the guest or its neighbours pushed off each site. r²SCAN relaxed every atom, from each ideal site, shaken and without symmetry. The plane waves faded out smoothly about a cutoff of 510 eV, with Gaussian smearing of 0.01 eV, and energies are taken to zero width. The k-mesh was 2×2×1, shifted off Γ. The DFT code's search for lower electronic states ran on each final structure, and included magnetic ones. HSE06 and PBEsol repeated the main sites as single points on r²SCAN's structures, at 480 and 480 eV. The structures were scaled by 1.002 for PBEsol, which brings the pure host to that functional's own volume. There is no spin–orbit coupling, and no vibration or temperature. Neighbours are listed out to 2.31 Å, or to 1.22 times the nearest one's distance if that is more.", "known_errors": "No segregation energy has been checked against a measurement. Wider or longer cells moved ten guests' energies by 0.003 eV (3%) on average, and at most by 0.019. A search with about three times the starts, and harder shakes, changed one of 32 cases drawn at random by over 0.01 eV: an interstitial H, by 0.08. None of those guests had a lone pair.", "segregation_energy_on_the_site_nearest_the_fault's_middle_eV": {"r2SCAN": 0.459, "HSE06": 0.42, "PBEsol": 0.509}, "agreement": "The methods agree on the sign. They span 0.089, or 19% of their mean size.", "lowest_site_near_the_fault": {"height_ang": -4.72, "segregation_energy_eV": {"r2SCAN": -0.017, "HSE06": -0.023, "PBEsol": 0.002}}, "sites": [{"height_ang": 0.31, "segregation_energy_eV": {"r2SCAN": 0.459, "HSE06": 0.42, "PBEsol": 0.509}, "r2SCAN": {"without_the_guest": {"stacking": "hexagonal", "neighbours_ang": "4 N at 1.887", "bader_charge_e": 2.5}, "neighbours_ang": "1 N at 2.041, 3 N at 2.051", "move_off_the_site_ang": 0.02, "bader_charge_e": 1.29, "moment_muB": 4.24, "gap_on_a_mesh_that_misses_the_band_edges_eV": 1.79}}, {"height_ang": -2.19, "segregation_energy_eV": {"r2SCAN": 0.14, "HSE06": 0.12, "PBEsol": 0.169}, "r2SCAN": {"without_the_guest": {"stacking": "hexagonal", "neighbours_ang": "1 N at 1.885, 3 N at 1.891", "bader_charge_e": 2.5}, "neighbours_ang": "3 N at 2.042, 1 N at 2.057", "move_off_the_site_ang": 0.01, "bader_charge_e": 1.28, "moment_muB": 4.21, "gap_on_a_mesh_that_misses_the_band_edges_eV": 2.12}}, {"height_ang": 2.81, "segregation_energy_eV": {"r2SCAN": 0.554}, "r2SCAN": {"without_the_guest": {"stacking": "cubic", "neighbours_ang": "3 N at 1.888, 1 N at 1.895", "bader_charge_e": 2.5}, "neighbours_ang": "1 N at 2.043, 3 N at 2.051", "move_off_the_site_ang": 0.04, "bader_charge_e": 1.28, "moment_muB": 4.22, "gap_on_a_mesh_that_misses_the_band_edges_eV": 1.71}}, {"height_ang": -4.72, "segregation_energy_eV": {"r2SCAN": -0.017, "HSE06": -0.023, "PBEsol": 0.002}, "r2SCAN": {"without_the_guest": {"stacking": "cubic", "neighbours_ang": "4 N at 1.892", "bader_charge_e": 2.49}, "neighbours_ang": "3 N at 2.043, 1 N at 2.060", "move_off_the_site_ang": 0.02, "bader_charge_e": 1.27, "moment_muB": 4.2, "gap_on_a_mesh_that_misses_the_band_edges_eV": 2.23}}, {"height_ang": -12.28, "segregation_energy_eV": {"r2SCAN": -0.001}, "r2SCAN": {"without_the_guest": {"stacking": "cubic", "neighbours_ang": "4 N at 1.892", "bader_charge_e": 2.49}, "neighbours_ang": "3 N at 2.042, 1 N at 2.053", "move_off_the_site_ang": 0.01, "bader_charge_e": 1.27, "moment_muB": 4.19, "gap_on_a_mesh_that_misses_the_band_edges_eV": 2.2}}, {"height_ang": 12.9, "role": "the reference", "stands_at_eV": 0.499, "r2SCAN": {"without_the_guest": {"stacking": "cubic", "neighbours_ang": "4 N at 1.892", "bader_charge_e": 2.49}, "neighbours_ang": "3 N at 2.042, 1 N at 2.052", "move_off_the_site_ang": 0.01, "bader_charge_e": 1.27, "moment_muB": 4.19, "gap_on_a_mesh_that_misses_the_band_edges_eV": 2.08}}], "clean_fault_r2SCAN": {"energy_mJ_per_m2": -166, "expansion_along_the_normal_ang": -0.045, "volume_for_each_site_ang3": 10.42}, "perfect_crystal_r2SCAN": {"space_group": "F-43m (216)", "unstrained_cell_to_which_the_indices_refer": {"a_ang": 4.37, "b_ang": 4.37, "c_ang": 4.37, "alpha": 90.0, "beta": 90.0, "gamma": 90.0}, "bulk_modulus_at_fixed_shape_and_sites_GPa": 210, "unstrained_gap_eV": 3.94}, "structures_r2SCAN": {"about": "The atoms are those nearest the guest, in Å from it, with z along the fault's normal.", "cell_ang": [[9.271, -5.352, 0.0], [0.0, 10.705, 0.0], [0.0, 0.0, 27.71]], "at_a_height_of_0.31_ang": ["Mn 0.000 0.000 0.000", "N 0.000 0.000 2.041", "N -1.673 -0.966 -0.687", "N 0.000 1.932 -0.687", "N 1.674 -0.966 -0.687", "Al -1.544 -0.891 2.509", "Al 0.000 1.782 2.509", "Al 1.544 -0.891 2.509", "Al -1.555 -0.898 -2.518", "Al 0.000 1.796 -2.518", "Al 1.555 -0.898 -2.518", "Al -1.539 2.685 -0.017", "Al 1.539 2.685 -0.017", "Al 3.095 -0.010 -0.017", "Al -1.556 -2.675 -0.017", "Al 1.556 -2.675 -0.017", "Al -3.094 -0.010 -0.017", "N 0.000 0.000 -3.154"], "at_the_reference": ["Mn 0.000 0.000 0.000", "N 1.666 0.962 -0.684", "N 0.000 -1.924 -0.684", "N -1.666 0.962 -0.684", "N 0.000 0.000 2.052", "Al -1.543 -0.891 2.527", "Al 1.543 -0.891 2.527", "Al 0.000 1.782 2.527", "Al 1.554 2.677 -0.011", "Al 3.095 0.007 -0.011", "Al -1.541 -2.684 -0.011", "Al 1.541 -2.684 -0.011", "Al -3.095 0.007 -0.011", "Al -1.554 2.677 -0.011", "Al 1.554 0.897 -2.527", "Al 0.000 -1.795 -2.527", "Al -1.554 0.897 -2.527"]}, "run_times": ["r²SCAN relaxation of the perfect crystal, in the DFT code (2 atoms): 7 s on 8 vCPUs (AMD EPYC).", "r²SCAN relaxation of a fault, with single points of it and of the perfect crystal, in the DFT code, 2 runs (22 to 40 atoms): 42 to 130 s each on 16 vCPUs (AMD EPYC).", "a search of a guest's sites and forms on the learned potential PET-MAD (264 atoms): 129 s on 16 vCPUs (Intel Xeon).", "r²SCAN runs of the wide cell without a guest, in the DFT code, 2 runs (264 atoms): 20 to 93 s each on 16 vCPUs (AMD EPYC, Intel Xeon).", "r²SCAN relaxation and single point of a guest at one site, in the DFT code, 6 runs (264 atoms): 498 to 951 s each on 16 vCPUs (AMD EPYC, Intel Xeon).", "HSE06 single points on r²SCAN's structures, in the DFT code (264 atoms): 8,868 s on 32 vCPUs (Intel Xeon).", "PBEsol search for the perfect crystal's volume, in the DFT code (2 atoms): 5 s on 8 vCPUs (Intel Xeon).", "PBEsol single points on r²SCAN's structures, in the DFT code, 4 runs (264 atoms): 252 to 322 s each on 16 vCPUs (AMD EPYC 9755)."]}